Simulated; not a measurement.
{"subject": "a clean grain boundary", "material": "TaC (rock salt)", "boundary": "Σ75 (7-51)[11-2] symmetric tilt boundary", "method": "Plane-wave PAW DFT in our DFT code, at 0 K, without vibrations or spin–orbit coupling. The cell is a periodic bicrystal of 180 atoms, with two equivalent boundaries about 12 Å apart. r²SCAN relaxed its atoms (to 0.01 eV/Å, from a shaken start in place of the program's test for saddles) and its third vector, with the other two held at r²SCAN's bulk lattice. The boundary's energy is the bicrystal's excess over the perfect crystal, on the same k-points in the plane. The work of separation is the energy to part one boundary into two faces in the same repeat, so it has no plastic work and no larger reconstruction. The faces are as the cut leaves them, and may keep part of the boundary. r²SCAN relaxed the faces on a coarser mesh, and their energy is on the bicrystal's. The values in PBEsol and RPBE are single points on r²SCAN's structures, scaled evenly to each method's own bulk volume. The bicrystal's mesh has 40 k-points, a Gaussian smearing of 0.15 eV is extrapolated to none, and the smooth cutoff's middle is 450 eV in r²SCAN, 450 eV in PBEsol and 450 eV in RPBE. The search for lower electronic states was on for these energies.", "search": "Potentials only proposed the structures. 1,748 trials, many with annealing, varied the grains' slide and the boundary's number of atoms, in repeats of up to 2 coincidence cells, at the crystal's own composition. Most ran on the learned potential NEP89, and the learned potential PET-MAD ranked the best. The first two searches, which were independent, did not end on the same energy. r²SCAN relaxed 4 candidates, and this is the lowest that ended soundly, or the simplest within 0.003 J/m² plus 0.7% of it. The cut is the weakest that the potential found among 144 flat and wavy ones.", "lab_check": "Our energies of conducting compounds' boundaries have no lab check, as we found no usable measurement.", "our_tests": "These are of samples from all our crystals. Of 62 boundaries searched again, about three times as long and from other seeds, 4 fell by 3 to 5% in energy and no other by over 1%. In 30, grains 1.7 times as thick changed the energy by 1.3% on average (at most 6.5%), and the excess volume by 0.03 Å (10% of its mean). Relaxing 13 again, with no symmetry and the program's own tolerances and test for saddles, left 12 within 0.5%, while one grain of the other transformed. On six, VASP's r²SCAN was within 3% of our DFT code's in the work of separation, and in the energy within 4%, or 0.003 J/m² for a twin of 0.02.", "doubts": ["Its work of separation is an upper bound, as a larger repeat or a further search may find a weaker cut.", "Some of these results are doubtful; see the notes after them."], "geometry": {"relation": "The upper grain is the lower one turned by 180° about the boundary's normal.", "disorientation_deg": 23.1, "lower_grain's_directions": {"x": "[11-2]", "y": "[354]"}, "r²SCAN_lattice_constants_A": [4.462, 4.462, 4.462], "in_series": ["symmetric tilt about [11-2], at 23.1° (the tilt angle, which is 0° on (1-10))"]}, "boundary_energy_J_m2": {"r²SCAN": 2.342, "PBEsol": 2.506, "RPBE": 2.149}, "work_of_separation_J_m2": {"r²SCAN": 3.38, "PBEsol": 3.71, "RPBE": 2.74}, "agreement": "The methods agree on the sign of the boundary's energy, and span 15% of r²SCAN's value. The methods agree on the sign of the work of separation, and span 29% of r²SCAN's value.", "r²SCAN_plain_faces": {"about": "r²SCAN relaxed the perfect crystal's slab, 14 Å thick or more and in its smallest repeat, at the flat cut on this plane that the potential found weakest. Where the grains' planes differ, it's the mean of their two slabs. They weren't rebuilt, and here lie well above the faces that the boundary's own cut leaves. The work to those faces is the work of that cleaving less the boundary's energy.", "work_of_cleaving_the_perfect_crystal_J_m2": 6.43, "work_of_separation_to_those_faces_J_m2": 4.09}, "r²SCAN_form": {"about": "A bond joins unlike atoms within 2.79 Å, so any between like atoms go uncounted. An atom is disturbed if its nearest shells, of twelve or more atoms, lie, as a root mean square, over a tenth of the shortest bond from their places in either grain. A hole's radius is the distance from its middle to the nearest nucleus. Counts are for one boundary.", "excess_volume_A3_per_A2": 0.49, "repeat_in_coincidence_cells": 2, "repeat's_area_A2": 86.2, "the_boundary's_plane_is": "no mirror or glide plane", "disturbed_atoms_per_nm2": 48.7, "net_bonds_missing_per_nm2": 15.1, "bonds_cut_in_separation_per_nm2": 16.2, "shortest_distances_A": {"bicrystal": {"C–C": 1.4, "C–Ta": 2.06, "Ta–Ta": 2.75}, "bulk": {"C–C": 3.16, "C–Ta": 2.23, "Ta–Ta": 3.16}}, "roomiest_hole's_radius_A": {"bicrystal": 2.28, "bulk": 1.93}}, "r²SCAN_sites": {"about": "The 12 most disturbed of the boundary's unlike sites, and then the bulk's.", "columns": ["element", "height_over_the_boundary_A", "in_each_repeat", "bonds", "shortest_bond_A", "mean_bond_A", "voronoi_volume_A3", "bader_charge_e"], "rows": [["C", 0.0, 1, 4, 2.19, 2.37, 12.0, -1.09], ["Ta", 0.48, 1, 4, 2.06, 2.1, 13.2, 1.5], ["C", 1.28, 1, 4, 2.19, 2.32, 11.8, -1.19], ["Ta", -0.01, 1, 5, 2.1, 2.28, 14.3, 1.9], ["Ta", -0.92, 1, 4, 2.08, 2.11, 13.5, 1.49], ["Ta", -0.94, 1, 5, 2.09, 2.16, 11.6, 1.68], ["C", 0.49, 1, 5, 2.1, 2.16, 11.8, -1.78], ["Ta", 1.91, 1, 5, 2.07, 2.18, 12.3, 1.73], ["C", 1.45, 1, 5, 2.06, 2.19, 13.2, -1.87], ["Ta", 1.22, 1, 4, 2.1, 2.17, 14.4, 1.83], ["C", 0.41, 1, 6, 2.19, 2.39, 13.6, -1.91], ["Ta", 1.79, 1, 6, 2.12, 2.27, 12.0, 1.67], ["Ta", "bulk", null, 6, 2.23, 2.23, 11.1, 2.01], ["C", "bulk", null, 6, 2.23, 2.23, 11.1, -2.01]]}, "r²SCAN_other_forms": [{"repeat_in_coincidence_cells": 1, "boundary_energy_J_m2": 2.381, "excess_volume_A3_per_A2": 0.33}, {"repeat_in_coincidence_cells": 1, "boundary_energy_J_m2": 2.506, "excess_volume_A3_per_A2": 0.49}], "r²SCAN_structure": {"about": "The relaxed bicrystal, in Cartesian Å. One boundary lies at z = 12.08, and the other at about 0.", "cell": [[10.929, 0.0, 0.0], [2.732, 7.888, 0.0], [0.0, 0.0, 24.158]], "atoms": ["C 9.92 3.78 0.41", "Ta 11.75 2.44 0.44", "Ta 12.70 7.76 0.48", "C 2.65 1.14 0.49", "C 8.21 1.09 0.51", "Ta 6.32 2.30 0.63", "C 4.52 3.64 0.67", "Ta 2.78 4.89 1.22", "C 6.53 6.19 1.28", "C 11.87 6.13 1.45", "Ta 4.68 7.46 1.79", "Ta 10.11 7.46 1.91", "C 10.96 0.88 1.98", "C 5.53 0.83 1.98", "Ta 9.09 2.26 2.09", "Ta 3.69 2.01 2.12", "C 1.84 3.38 2.33", "C 7.31 3.39 2.34", "Ta 5.50 4.51 2.63", "Ta 10.99 4.72 2.70", "C 3.69 5.83 2.89", "C 9.16 5.87 2.96", "Ta 7.37 7.10 3.09", "Ta 12.83 7.13 3.30", "C 2.79 0.53 3.49", "C 8.26 0.57 3.50", "Ta 0.94 1.85 3.66", "Ta 6.40 1.79 3.80", "C 10.05 3.06 3.95", "C 4.60 3.03 3.96", "Ta 8.24 4.33 4.16", "Ta 2.80 4.29 4.20", "C 6.42 5.55 4.45", "C 11.88 5.54 4.49", "Ta 4.59 6.80 4.70", "Ta 10.05 6.81 4.86", "C 5.51 0.20 5.01", "C 11.00 0.24 5.02", "Ta 3.70 1.47 5.21", "Ta 9.14 1.46 5.24", "C 1.88 2.74 5.51", "C 7.34 2.74 5.52", "Ta 5.52 4.01 5.78", "Ta 10.97 3.98 5.79", "C 3.68 5.24 6.02", "C 9.14 5.24 6.03", "Ta 12.80 6.50 6.26", "Ta 7.35 6.55 6.29", "C 5.52 7.78 6.54", "C 10.97 7.77 6.55", "Ta 0.97 1.16 6.79", "Ta 6.44 1.20 6.84", "C 10.08 2.43 7.07", "C 4.61 2.43 7.08", "Ta 8.24 3.70 7.26", "Ta 2.76 3.65 7.35", "C 11.88 4.93 7.58", "C 6.41 4.92 7.58", "Ta 4.62 6.17 7.85", "Ta 10.08 6.19 7.86", "C 2.77 7.44 8.03", "C 8.24 7.44 8.10", "Ta 9.13 0.87 8.25", "Ta 3.71 0.89 8.36", "C 1.88 2.14 8.64", "C 7.34 2.12 8.64", "Ta 5.51 3.31 8.96", "Ta 10.98 3.38 9.00", "C 3.68 4.58 9.18", "C 9.16 4.60 9.20", "Ta 12.80 5.89 9.34", "Ta 7.31 5.73 9.38", "C 5.51 7.13 9.56", "C 10.94 7.10 9.60", "Ta 0.89 0.54 9.72", "Ta 6.37 0.44 9.85", "C 10.08 1.82 10.09", "C 4.64 1.86 10.30", "Ta 8.24 2.94 10.40", "Ta 2.79 3.16 10.48", "C 6.42 4.29 10.83", "C 11.90 4.30 10.85", "Ta 4.61 5.66 10.94", "C 2.75 6.84 11.04", "Ta 10.05 5.57 11.12", "C 8.22 6.83 11.12", "Ta 9.19 0.23 11.14", "Ta 3.77 0.13 11.16", "Ta 5.49 2.86 12.07", "C 7.69 1.64 12.08", "C 3.74 4.11 12.49", "Ta 1.92 5.45 12.52", "Ta 0.96 0.13 12.56", "C 11.01 6.74 12.57", "C 5.45 6.80 12.59", "Ta 7.34 5.59 12.70", "C 9.14 4.25 12.75", "Ta 10.88 3.00 13.30", "C 7.13 1.69 13.36", "C 1.79 1.76 13.53", "Ta 8.98 0.42 13.87", "Ta 3.55 0.43 13.99", "C 2.70 7.01 14.06", "C 8.13 7.05 14.06", "Ta 4.57 5.63 14.17", "Ta 9.98 5.88 14.20", "C 11.82 4.51 14.41", "C 6.35 4.50 14.42", "Ta 8.16 3.38 14.71", "Ta 2.68 3.17 14.78", "C 9.97 2.05 14.97", "C 4.50 2.02 15.03", "Ta 6.29 0.79 15.17", "Ta 0.83 0.75 15.38", "C 10.87 7.36 15.57", "C 5.40 7.32 15.58", "Ta 12.72 6.04 15.74", "Ta 7.26 6.10 15.87", "C 3.62 4.83 16.03", "C 9.06 4.85 16.03", "Ta 5.42 3.56 16.24", "Ta 10.86 3.59 16.28", "C 7.25 2.33 16.53", "C 1.78 2.34 16.57", "Ta 9.07 1.09 16.78", "Ta 3.61 1.08 16.93", "C 8.15 7.68 17.09", "C 2.66 7.65 17.10", "Ta 9.96 6.42 17.29", "Ta 4.52 6.43 17.32", "C 11.78 5.15 17.59", "C 6.32 5.15 17.60", "Ta 8.14 3.88 17.86", "Ta 2.69 3.91 17.87", "C 9.98 2.65 18.10", "C 4.52 2.65 18.11", "Ta 0.86 1.39 18.34", "Ta 6.31 1.34 18.37", "C 8.14 0.11 18.62", "C 2.69 0.12 18.63", "Ta 12.69 6.73 18.87", "Ta 7.22 6.69 18.92", "C 3.58 5.46 19.15", "C 9.06 5.46 19.15", "Ta 5.42 4.19 19.34", "Ta 10.90 4.23 19.43", "C 1.79 2.96 19.65", "C 7.25 2.97 19.65", "Ta 9.04 1.72 19.93", "Ta 3.58 1.70 19.94", "C 10.89 0.45 20.11", "C 5.42 0.45 20.18", "Ta 4.53 7.02 20.33", "Ta 9.96 7.00 20.44", "C 11.78 5.75 20.72", "C 6.32 5.77 20.72", "Ta 8.16 4.58 21.04", "Ta 2.68 4.51 21.08", "C 9.99 3.30 21.26", "C 4.50 3.29 21.28", "Ta 0.86 1.99 21.42", "Ta 6.35 2.15 21.46", "C 8.15 0.76 21.63", "C 2.72 0.79 21.68", "Ta 12.78 7.35 21.80", "Ta 7.29 7.44 21.93", "C 3.58 6.07 22.17", "C 9.02 6.03 22.38", "Ta 5.42 4.95 22.48", "Ta 10.87 4.73 22.56", "C 7.24 3.60 22.91", "C 1.77 3.59 22.93", "Ta 9.05 2.23 23.02", "C 10.91 1.04 23.12", "Ta 3.62 2.32 23.20", "C 5.44 1.06 23.20", "Ta 4.47 7.66 23.21", "Ta 9.89 7.76 23.24", "Ta 8.17 5.02 24.15", "C 5.97 6.24 24.16"]}, "notes_on_the_results": {"doubts": ["Few or none of the search's random starts led straight to this form, so a lower one may well exist.", "The grains are distorted even in their middles (an atom's neighbours lie up to 0.13 Å from their places), so the two boundaries interact. ", "Its other forms may differ from it only in their grains' thickness.", "In r²SCAN, PBEsol and RPBE the cleaved cell is spin-polarised."]}, "run_times": ["search for the boundary's low forms, on the learned potential NEP89 (in LAMMPS) and the learned potential PET-MAD, 4 runs: 612 to 956 s each on 16 vCPUs (AMD EPYC, Intel Xeon).", "r²SCAN relaxation of the bulk, in our DFT code (2 atoms): 16 s on 16 vCPUs (AMD EPYC).", "r²SCAN relaxation of one form of the boundary, with single points of it and of the perfect crystal, in our DFT code, 3 runs (92 to 96 atoms): 833 to 1,117 s each on 16 vCPUs (Intel Xeon).", "r²SCAN relaxation of one form of the boundary, with single points of it and of the perfect crystal, in our DFT code (180 atoms): 2,830 s on 32 vCPUs (Intel Xeon).", "r²SCAN single points of the bicrystal and the perfect crystal, in our DFT code, 3 runs (92 to 180 atoms): 60 to 131 s each on one H100.", "search for the weakest cut, on the learned potential PET-MAD (180 atoms): 241 s on 16 vCPUs (AMD EPYC).", "r²SCAN relaxation and single point of the cleaved cell, in our DFT code, 2 runs (56 to 180 atoms): 64 to 401 s each on one H100.", "PBEsol relaxation of the bulk, in our DFT code (2 atoms): 16 s on 16 vCPUs (AMD EPYC).", "PBEsol single points of the bicrystal and the perfect crystal, in our DFT code (180 atoms): 102 s on one H100.", "PBEsol single point of the cleaved cell, in our DFT code (180 atoms): 114 s on one H100.", "RPBE relaxation of the bulk, in our DFT code (2 atoms): 18 s on 16 vCPUs (AMD EPYC).", "RPBE single points of the bicrystal and the perfect crystal, in our DFT code (180 atoms): 88 s on one H100.", "RPBE single point of the cleaved cell, in our DFT code (180 atoms): 90 s on one H100.", "search for the perfect crystal's weakest flat cut, on the learned potential PET-MAD (56 atoms): 41 s on 8 vCPUs (AMD EPYC)."]}